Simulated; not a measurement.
{"material": "C2/m PaOBr₃(001) on R-3m RbSmSe₂(10-11)", "family": "junctions of semiconductors and insulators", "design": {"substrate": "RbSmSe2", "film": "PaOBr3", "fit": 1}, "method": "One abrupt interface between two stoichiometric slabs in vacuum, at 0 K, with the film strained to the substrate. Indices are on the axes of each space group's standard setting. Each crystal was relaxed beforehand in r²SCAN+rVV10 in VASP. The learned potential PET-MAD ranked its faces and endings, and with D3 chose the arrangement, and but for magnetic metals and some other magnets set the film's thinning and inner displacements and each slab's far face, which DFT holds as they are. r²SCAN+rVV10 in our DFT code (PAW, 480 eV, dipole correction) relaxed up to 6 Å on each side of the interface, and the same atoms of each slab alone, for up to three pairs of endings. The values are those of the pair with the highest work of separation less the cost of its two cuts, which is the potential's less what the bare slabs gain in DFT. Band edges are those of the unstrained bulk crystals in HSE06, plus any spin–orbit shift from r²SCAN in VASP, lined up by the atoms' potentials in each slab's middle, and followed to the interface along any field there.", "check_against_measurements": {"summary": "The valence offsets were compared with published measurements on 103 pairs, whatever face was measured, and the conduction offsets on 40, many of them derived from measured gaps. They were 0.91 and 0.93 eV off (root mean square). Half of the valence offsets were within 0.38 eV, but 19 missed by over 1 eV, and the worst by 3.9 eV. Sorted afterwards, those with a face that is said to be made neutral by a partly filled plane, or with a warning of a field, did no better than predicting no change, and those with a gap of over 6 eV were about 1.2 eV off. The work and the dipole are unchecked. About a fifth of the library was added after this comparison: most of its magnets, ordered alloys and semimetals, every crystal of over 24 atoms, and those with Pr, Nd or a noble gas.", "properties": {"valence offset": {"bar": "missed, with a mean error in a change of 0.92 eV, against a bar of 0.35 and 1.76 for predicting no change", "least_change_taken_as_resolved": "0.95 eV"}, "conduction offset": {"bar": "missed, with a mean error in a change of 0.70 eV, against a bar of 0.35 and 1.42 for predicting no change", "least_change_taken_as_resolved": "0.95 eV"}}}, "known_limit": "Where our DFT code holds a lanthanide's 4f shell in the core, it uses pslibrary's PAW files with an added f projector. That projector was set by agreement with VASP, so a repeat in VASP isn't wholly independent.", "warnings": ["The 4f electrons of Sm are held in the core, as for a trivalent atom, by pslibrary's PAW files with an added f projector that was set by agreement with VASP.", "Nothing tests how far the two crystals would react in time, or whether this interface could be grown. Other faces, endings or oxygen contents can give very different values."], "caution": "Some of these results are doubtful; see the notes after them.", "substrate": {"formula": "RbSmSe2", "space_group": "R-3m", "lattice_lengths_A": [4.289, 4.289, 23.726], "face": "(10-11)", "cells_in_the_ending": 2, "outer_planes_before_relaxing": "Rb, Se₂ at 0.9 Å, Sm₂ at 1.8 Å, Se₂ at 2.8 Å", "on_the_relaxed_bare_face": "each element's outermost atom lies at a depth of 0.0 Å for Rb, 0.9 Å for Se and 2.1 Å for Sm", "hse06_gap_eV": 2.51, "r2scan_rvv10_gap_without_spin_orbit_coupling_eV": 2.19, "spin_orbit_coupling_included": true, "bare_ionisation_energy_eV": 4.6, "bare_electron_affinity_eV": 2.09}, "film": {"formula": "PaOBr3", "space_group": "C2/m", "lattice_lengths_A": [17.25, 3.999, 9.626], "face": "(001)", "cells_in_the_ending": 1, "outer_planes_before_relaxing": "Br, PaBr at 2.0 Å, Br at 2.2 Å", "on_the_relaxed_bare_face": "each element's outermost atom lies at a depth of 0.0 Å for Br, 2.1 Å for Pa and 3.0 Å for O", "note": "The lattice lengths are the unstrained crystal's, and the bare levels the strained film's.", "hse06_gap_eV": 2.8, "r2scan_rvv10_gap_without_spin_orbit_coupling_eV": 2.04, "spin_orbit_coupling_included": true, "bare_ionisation_energy_eV": 7.67, "bare_electron_affinity_eV": 4.87}, "fit": "2 cells of PaOBr₃(001) on 2 of RbSmSe₂(10-11), with [010] along [01-1-1], in 68.7 Å² and 100 atoms; the film is strained by +3.7% and −4.0% in the plane and +0.2% along its normal", "values": {"valence_offset_eV": -1.71, "conduction_offset_eV": -1.42, "work_of_separation_J_per_m2": 0.37, "shortest_distance_across_A": 2.9, "interface_dipole_eV": 1.35, "alignment": "staggered (type II), with the lower conduction edge in PaOBr₃ and the higher valence edge in RbSmSe₂"}, "standard_errors": {}, "definitions": {"valence_offset_eV": "The film's valence edge less the substrate's.", "conduction_offset_eV": "The film's conduction edge less the substrate's.", "work_of_separation_J_per_m2": "The energy to part the interface into two relaxed slabs, with the film still strained.", "shortest_distance_across_A": "The shortest distance between an atom of the substrate and one of the film.", "interface_dipole_eV": "How far joining raises the film's levels against the substrate's, from where a common vacuum level puts them."}, "search": ["the learned potential PET-MAD, with D3's dispersion, relaxed 32 placings, and has a work of separation of 0.62 J/m² for this one", "RbSmSe₂(10-11) is made neutral by a partly filled outer plane, and ends, before relaxing and in 2 cells of its face, in Rb, Se₂ at 0.9 Å, Sm₂ at 1.8 Å, Se₂ at 2.8 Å", "PaOBr₃ ends, before relaxing and in one cell of its face, in Br, PaBr at 2.0 Å, Br at 2.2 Å", "the potential has no spin, and was given Y in place of Sm"], "other_endings": [], "bonding": "shortest distance across 2.90 Å (Br–Sm, the film's atom first); contacts within 1.17 times their covalent radii and 0.7 Å of both atoms' shortest: Br–Sm 2.9 per nm² at 2.90–3.31 Å, Pa–Se 1.5 per nm² at 2.95 Å, Br–Rb 7.3 per nm² at 3.27–3.92 Å", "structure": {"cell_A": [[-2.144, 8.005, 0.0], [-8.578, 0.0, 0.0], [0.0, 0.0, 57.6]], "symbols": "Rb Se Se Sm Sm Se Se Rb Rb Se Se Sm Sm Se Se Rb Rb Se Se Sm Sm Se Se Rb Rb Se Se Sm Sm Se Se Rb Rb Se Se Sm Sm Se Se Rb Br Br Pa Br O O Br Pa Br Br Br Br Pa Br O O Br Pa Br Br Br Br Pa Br O O Br Pa Br Br Br Br Pa Br O O Br Pa Br Br Br Br Pa Br O O Br Pa Br Br Br Br Pa Br O O Br Pa Br Br", "substrate_atoms": 40, "positions_from_the_learned_potential_A": [[-4.32, 5.47, 7.29], [-2.17, 7.81, 8.27], [-6.4, 7.86, 8.25], [-6.45, 1.18, 9.38], [-2.13, 1.24, 9.43], [-4.31, 3.11, 10.13], [-8.56, 3.05, 10.18], [-2.09, 5.62, 10.91], [-6.49, 5.64, 10.9], [-6.43, 0.22, 11.97], [-2.15, 0.21, 11.98], [-4.29, 1.99, 12.82], [-8.58, 1.99, 12.82], [-2.14, 3.76, 13.8], [-6.43, 3.76, 13.8], [-8.58, 6.28, 14.66], [-4.29, 6.28, 14.66], [-4.29, 0.8, 15.52], [-8.58, 0.8, 15.52], [-2.14, 2.57, 16.49], [-6.43, 2.57, 16.49], [-8.58, 4.33, 17.47], [-4.29, 4.33, 17.47], [-6.43, 6.86, 18.33], [-2.14, 6.86, 18.33], [-2.14, 1.38, 19.19], [-6.43, 1.38, 19.19], [-8.55, 3.11, 20.15], [-4.31, 3.1, 20.15], [-6.45, 4.83, 21.08], [-2.13, 4.86, 20.95], [-4.22, 7.39, 22.02], [-8.65, 7.36, 22.3], [-8.59, 1.98, 22.69], [-4.27, 1.88, 22.7], [-6.42, 3.6, 23.75], [-2.16, 3.77, 23.55], [-4.33, 5.18, 24.46], [-8.53, 5.17, 24.89], [-6.04, 7.84, 25.61], [-10.04, 7.38, 50.31], [-2.56, 0.68, 48.41], [-9.64, 5.34, 48.14], [-7.07, 6.0, 48.05], [-10.23, 7.33, 47.3], [-9.79, 5.3, 45.83], [-4.38, 6.67, 45.01], [-10.38, 7.29, 44.97], [-7.81, 7.89, 44.7], [-9.93, 5.27, 42.84], [-3.65, 0.39, 41.65], [-7.92, 5.76, 39.8], [-5.35, 6.38, 39.52], [-2.76, 6.98, 39.49], [-3.79, 0.37, 38.67], [-5.58, 6.33, 37.3], [-8.76, 7.71, 36.49], [-4.04, 0.33, 36.45], [-2.54, 4.93, 36.18], [-5.73, 6.32, 34.32], [-9.1, 5.44, 33.13], [-3.72, 6.81, 31.28], [-9.73, 7.42, 31.0], [-5.0, 0.02, 30.97], [-9.31, 5.4, 30.1], [-9.83, 7.43, 28.58], [-2.47, 0.51, 28.57], [-9.52, 5.37, 27.77], [-6.87, 5.89, 27.99], [-2.21, 7.59, 25.67], [-8.97, 3.38, 50.31], [-3.63, 4.68, 48.41], [-8.57, 1.34, 48.14], [-5.99, 2.0, 48.05], [-9.15, 3.32, 47.3], [-8.72, 1.29, 45.83], [-3.31, 2.67, 45.01], [-9.31, 3.29, 44.97], [-6.74, 3.89, 44.7], [-8.86, 1.27, 42.84], [-4.72, 4.39, 41.65], [-6.84, 1.76, 39.8], [-4.28, 2.38, 39.52], [-1.69, 2.98, 39.49], [-4.86, 4.37, 38.67], [-4.51, 2.33, 37.3], [-7.69, 3.71, 36.49], [-5.11, 4.33, 36.45], [-1.47, 0.93, 36.18], [-4.66, 2.32, 34.32], [-8.03, 1.43, 33.13], [-2.65, 2.81, 31.28], [-8.66, 3.42, 31.0], [-6.07, 4.03, 30.97], [-8.16, 1.44, 30.09], [-8.91, 3.37, 28.54], [-3.53, 4.88, 28.17], [-8.59, 1.31, 27.88], [-6.22, 2.28, 26.52], [-2.01, 2.56, 26.03]], "relaxed_positions_A": [[-4.32, 5.47, 7.29], [-2.17, 7.81, 8.27], [-6.4, 7.86, 8.25], [-6.45, 1.18, 9.38], [-2.13, 1.24, 9.43], [-4.31, 3.11, 10.13], [-8.56, 3.05, 10.18], [-2.09, 5.62, 10.91], [-6.49, 5.64, 10.9], [-6.43, 0.22, 11.97], [-2.15, 0.21, 11.98], [-4.29, 1.99, 12.82], [-8.58, 1.99, 12.82], [-2.14, 3.76, 13.8], [-6.43, 3.76, 13.8], [-8.58, 6.28, 14.66], [-4.29, 6.28, 14.66], [-4.29, 0.8, 15.52], [-8.58, 0.8, 15.52], [-2.14, 2.57, 16.49], [-6.43, 2.57, 16.49], [-8.58, 4.33, 17.47], [-4.29, 4.33, 17.47], [-6.43, 6.86, 18.33], [-2.14, 6.86, 18.33], [-2.14, 1.38, 19.19], [-6.43, 1.38, 19.19], [-8.57, 3.13, 20.15], [-4.31, 3.12, 20.13], [-6.45, 4.9, 21.15], [-2.14, 4.94, 21.02], [-4.25, 7.44, 22.04], [-8.65, 7.42, 22.25], [-8.61, 2.0, 22.8], [-4.28, 1.91, 22.84], [-6.41, 3.68, 23.76], [-2.2, 3.82, 23.62], [-4.34, 5.3, 24.63], [-8.54, 5.28, 25.09], [-6.07, 7.95, 25.7], [-10.05, 7.34, 50.39], [-2.58, 0.63, 48.49], [-9.66, 5.3, 48.22], [-7.08, 5.96, 48.13], [-10.24, 7.28, 47.38], [-9.81, 5.25, 45.91], [-4.4, 6.62, 45.1], [-10.39, 7.25, 45.05], [-7.82, 7.85, 44.78], [-9.95, 5.23, 42.92], [-3.67, 0.35, 41.73], [-7.93, 5.72, 39.88], [-5.36, 6.34, 39.6], [-2.78, 6.94, 39.57], [-3.8, 0.33, 38.75], [-5.6, 6.29, 37.38], [-8.78, 7.67, 36.57], [-4.05, 0.29, 36.53], [-2.55, 4.89, 36.26], [-5.75, 6.27, 34.4], [-9.12, 5.39, 33.21], [-3.73, 6.77, 31.36], [-9.74, 7.38, 31.08], [-5.01, -0.02, 31.05], [-9.3, 5.36, 30.21], [-9.8, 7.4, 28.8], [-2.44, 0.45, 28.66], [-9.43, 5.33, 27.89], [-6.82, 5.89, 28.12], [-2.18, 7.59, 25.89], [-8.98, 3.34, 50.39], [-3.65, 4.63, 48.49], [-8.59, 1.29, 48.22], [-6.01, 1.95, 48.13], [-9.17, 3.28, 47.38], [-8.74, 1.25, 45.91], [-3.33, 2.62, 45.1], [-9.32, 3.24, 45.05], [-6.75, 3.84, 44.78], [-8.87, 1.23, 42.92], [-4.74, 4.35, 41.73], [-6.86, 1.72, 39.88], [-4.29, 2.33, 39.6], [-1.71, 2.94, 39.57], [-4.87, 4.33, 38.75], [-4.53, 2.28, 37.38], [-7.71, 3.67, 36.57], [-5.12, 4.29, 36.53], [-1.48, 0.88, 36.26], [-4.67, 2.27, 34.4], [-8.05, 1.39, 33.21], [-2.66, 2.76, 31.36], [-8.67, 3.38, 31.08], [-6.09, 3.98, 31.05], [-8.24, 1.37, 30.24], [-8.8, 3.35, 28.77], [-3.44, 4.86, 28.32], [-8.54, 1.28, 28.05], [-6.23, 2.3, 26.77], [-1.81, 2.64, 26.25]], "largest_force_eV_per_A": 0.064}, "notes_on_the_results": {"warnings": ["RbSmSe₂'s bare levels, and so the dipole, are those of its partly filled plane, and may be far from a real surface's. So may the line-up, where the crystals hardly bond.", "The joined cell has rearranged, moving an atom of Br in PaOBr₃ by 1.5 Å, and another search could end elsewhere."]}, "run_times": ["structure search with the learned potential PET-MAD and D3 (100 atoms): 180 s on 16 vCPUs (AMD EPYC).", "r²SCAN+rVV10 potentials and edges of a bulk crystal in our DFT code (4 atoms): 5 s on 16 vCPUs (AMD EPYC).", "HSE06 band edges of a bulk crystal in our DFT code, 2 runs (4 to 10 atoms): 21 to 39 s each on 16 vCPUs (AMD EPYC).", "r²SCAN+rVV10 potentials and edges of a bulk crystal in our DFT code (10 atoms): 23 s on 16 vCPUs (AMD EPYC).", "r²SCAN+rVV10 relaxation of a slab in our DFT code, 2 runs (60 to 100 atoms): 295 to 2,558 s each on 16 vCPUs (AMD EPYC).", "r²SCAN+rVV10 single point of a slab in our DFT code, 2 runs (60 to 100 atoms): 293 to 1,348 s each on 16 vCPUs (AMD EPYC, Intel Xeon).", "r²SCAN+rVV10 relaxation of a slab in our DFT code (40 atoms): 61 s on 16 vCPUs (Intel Xeon).", "r²SCAN+rVV10 single point of a slab in our DFT code (40 atoms): 36 s on 16 vCPUs (AMD EPYC)."]}